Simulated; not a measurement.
{"reaction": "Co(Me-amd)2 + Al(CH3)3 → Co(Me-amd)(CH3) + Al(Me-amd)(CH3)2", "what": "Exchange of ligands in the gas: Me-amd on Co changes places with CH3 on the Al of Al(CH3)3.", "abbreviations": {"Me-amd": "N,N'-dimethylacetamidinate, C4H9N2"}, "about": "One reaction of two uncharged molecules in the gas. The first is a precursor for atomic layer or chemical vapour deposition, a fragment of one or the product of its earlier exchanges, and the other a co-reactant, etchant, by-product or radical that it may meet. Such reactions run where doses overlap, and are only analogues of those on a surface. The reaction was listed by rule, so the same pair may react faster in another way, and its molecules may never have been made. Each is taken as a monomer, though some, such as BH3 and many of Al's, dimerise. Formulas show which atoms are joined, and no multiple bonds.", "method": {"program": "PySCF 2.15.1, in Gaussian basis sets with density fitting. Elements beyond Kr have scalar-relativistic core potentials, and lighter ones no relativity.", "search": "The learned potential OrbMol-v2 searched each molecule's shapes, conformers and spins. It sought the path from random guesses with the bonds half made, and by drawing the free molecules together, and followed each saddle down on both sides. Isomers of one complex are taken to interconvert freely.", "structures": "The lowest few forms of each molecule and the lowest path's saddles were relaxed in ωB97X-D3(BJ), in def2-TZVP with def2-SVP on C and H. So were that path's intermediates, and the reactants' complex and the deepest one where the potential binds them by over 34 kJ/mol, in one whole spin. That functional also gave the harmonic vibrations (by finite differences), the dipoles, the Mayer bond orders and the Hirshfeld charges, whose free atoms are spherical, spin-restricted Hartree–Fock ones.", "energies": "Single points on those structures in def2-TZVPD, with no counterpoise correction. ωB97M-V is the main method, and each molecule has the spin that is lowest in it. Open shells are unrestricted, and so is a singlet saddle, pair's complex or molecule with a partly filled d shell, where ωB97X-D3(BJ) finds that lower. Those states were tested for stability only in that functional, from which the others start. The d⁰ molecules of Cr, Ru and Os were tested too, unless a doubt says otherwise, but are taken as open shells only where all four functionals prefer that by 8 kJ/mol or more, since exact exchange favours it. Other singlet molecules are restricted and untested. r²SCAN has no exact exchange, and usually puts barriers too low. Spin–orbit coupling is left out, but for the levels of free O, OH and halogen atoms, which are from separate first-order PBE0 runs in our DFT code.", "thermal_terms": "Ideal gases at 1 bar, of rigid rotors with unscaled harmonic vibrations, each in one conformer. The entropy of modes under about 100 cm⁻¹ is damped by Grimme's formula. All the methods share these terms.", "rates": "Transition-state theory from the free reactants over each saddle, with Eckart's tunnelling. That is in series with their meeting, as hard spheres 5 Å across, and with the products' parting, by detailed balance with such a meeting (or for a single product, with its falling apart at kT/h). They're forward rates, in the limit of high pressure, with any complex in a steady state. An error of 10 kJ/mol changes one eightfold at 300 °C. The shared entropies' error can be tenfold too, and isn't in the spread."}, "known_errors": ["Against measurements on small molecules, ωB97M-V missed three of our five marks. Its reaction enthalpies are off by 7 kJ/mol on average (8%) in 27 cases with no transition metal, which passed, and by 20 (24%) in 14 with one, which missed. Its 16 rates of abstraction are off threefold on average, which passed. Its 12 other rates are off twentyfold, and their changes between like cases by 106%, which missed. The worst are its only two of transition metals: Ti(NMe2)4 with NH3 is ten million times too slow, for no known reason, and Fe(CO)4 with H2, which changes spin, 20,000 times too fast. Its 20 activation energies are off by 7 kJ/mol (42%), which missed. In that order CCSD(T), which lacks that Ti case, is off by 6%, 16%, elevenfold, eightfold and 21%. Four more cases have no calculated rate. Nearly all the rates are of silanes and germanes, and none is of Mo, W, Ru, Rh or Ir, nor of an exchange between centres, a silylation, an addition to an oxo or a transfer of O.", "In 47 random cases with a rate, most of them small, a separate search from other random starts gave one over ten times higher in 1 (2%), by 300,000 times, and over ten times lower in 2.", "DFT refines only the potential's lowest saddle for a stage, unless that fails. "], "molecules": {"Co(Me-amd)2": {"spin": "quartet", "other_spins_over_it_kJ_mol": {"doublet": {"ωB97M-V": 30.2, "PW6B95-D3(BJ)": 22.3, "PBE0-D3(BJ)": 30.6, "r²SCAN-D4": 2.8}}, "reacting_bonds": ["Co–N 2.03 Å, order 0.54; summed over that group's 2 donor atoms, 1.08"], "charges_e": ["Co +0.37"], "dipole_D": 0.03, "symmetry_number": 4}, "Al(CH3)3": {"spin": "singlet", "reacting_bonds": ["Al–C 1.96 Å, order 1.05"], "dipole_D": 0.01, "symmetry_number": 6}, "Co(Me-amd)(CH3)": {"spin": "quartet", "reacting_bonds": ["Co–C 1.99 Å, order 1.02"], "charges_e": ["Co +0.42"], "dipole_D": 3.55, "symmetry_number": 1}, "Al(Me-amd)(CH3)2": {"spin": "singlet", "reacting_bonds": ["Al–N 1.94 Å, order 0.64; summed over that group's 2 donor atoms, 1.28"], "charges_e": ["Al +0.49"], "dipole_D": 4.05, "symmetry_number": 2}}, "reaction_enthalpy_at_298_K_kJ_mol": {"ωB97M-V": -31.7, "PW6B95-D3(BJ)": -35.2, "PBE0-D3(BJ)": -35.2, "r²SCAN-D4": -34.1, "range": "3.5 kJ/mol, 10% of their mean size", "signs": "agree"}, "of_which_zero_point_kJ_mol": 2.9, "reaction_entropy_at_298_K_J_mol_K": 12.0, "ωB97M-V_reaction_free_energy_at_1_bar_kJ_mol": {"100 °C": -36.6, "200 °C": -38.3, "300 °C": -40.2, "400 °C": -42.0}, "paths": [{"whole_spin": "quartet", "tries": 208, "path": "The lowest found. A lower one may exist.", "stages": [{"saddle_between": "the reactants' complex and an intermediate with both the old and the new bonds, by descents on the potential, whose saddle is like this one", "imaginary_mode_cm-1": "98i", "enthalpy_over_the_free_reactants_at_298_K_kJ_mol": {"ωB97M-V": -103.5, "PW6B95-D3(BJ)": -108.4, "PBE0-D3(BJ)": -102.8, "r²SCAN-D4": -103.1, "range": "5.6 kJ/mol, 5% of their mean size", "signs": "agree"}, "of_which_zero_point_kJ_mol": 8.1, "entropy_at_298_K_J_mol_K": -199.2, "parting": ["Co–N 2.05 Å, order 0.46; summed over that group's 2 donor atoms, 0.69", "Al–C 2.00 Å, order 0.95"], "forming": ["Co–C 2.73 Å, order 0.11", "Al–N 1.98 Å, order 0.53"], "other_bonds_between_the_two": ["Co–Al 2.62 Å, order 0.16", "Co–C 2.65 Å, order 0.17"], "charge_on_the_first_reactants_atoms_e": 0.22, "spin_on_them": 2.92, "structure_Å": "Co 0.00 0.00 0.00; C -1.20 -2.80 -1.74; H -0.45 -3.47 -1.30; H -2.14 -2.95 -1.16; H -1.38 -3.13 -2.78; N -0.72 -1.43 -1.65; C -1.56 -0.42 -2.01; C -2.68 -0.65 -2.99; H -2.30 -1.17 -3.89; H -3.17 0.28 -3.29; H -3.44 -1.31 -2.54; N -1.32 0.70 -1.41; C -1.97 1.96 -1.73; H -1.45 2.77 -1.19; H -1.92 2.19 -2.81; H -3.03 1.96 -1.42; C 1.61 1.96 2.18; H 1.13 2.82 2.68; H 2.32 1.52 2.90; H 2.21 2.37 1.35; N 0.67 1.01 1.65; C -0.15 0.32 2.43; C -0.17 0.48 3.93; H 0.79 0.14 4.35; H -0.98 -0.10 4.40; H -0.29 1.54 4.20; N -0.92 -0.53 1.75; C -1.85 -1.44 2.37; H -2.65 -0.91 2.94; H -1.37 -2.16 3.05; H -2.35 -2.02 1.59; Al 1.24 -1.32 -1.89; C 1.75 -2.39 -3.47; H 1.25 -2.03 -4.38; H 2.84 -2.33 -3.66; H 1.50 -3.46 -3.35; C 1.65 0.64 -1.98; H 1.48 1.33 -1.13; H 1.17 1.11 -2.86; H 2.74 0.67 -2.14; C 1.89 -1.97 -0.11; H 1.52 -2.98 0.13; H 2.99 -2.05 -0.21; H 1.74 -1.36 0.80"}, {"saddle_between": "an intermediate with both the old and the new bonds and the products' complex, by descents on the potential, whose saddle is like this one", "imaginary_mode_cm-1": "78i", "enthalpy_over_the_free_reactants_at_298_K_kJ_mol": {"ωB97M-V": -77.7, "PW6B95-D3(BJ)": -78.6, "PBE0-D3(BJ)": -78.2, "r²SCAN-D4": -84.3, "range": "6.6 kJ/mol, 8% of their mean size", "signs": "agree"}, "of_which_zero_point_kJ_mol": 8.2, "entropy_at_298_K_J_mol_K": -200.1, "parting": ["Co–N 2.05 Å, order 0.36", "Al–C 2.49 Å, order 0.31"], "forming": ["Co–C 2.06 Å, order 0.79", "Al–N 2.04 Å, order 0.54; summed over that group's 2 donor atoms, 0.94"], "charge_on_the_first_reactants_atoms_e": 0.2, "spin_on_them": 2.88, "structure_Å": "Co 0.00 0.00 0.00; C -0.91 -2.56 1.90; H -0.16 -3.31 2.24; H -1.86 -3.11 1.73; H -1.07 -1.87 2.74; N -0.47 -1.82 0.75; C -0.16 -2.41 -0.41; C -0.24 -3.91 -0.58; H 0.46 -4.41 0.10; H -1.25 -4.26 -0.33; H -0.01 -4.22 -1.61; N 0.22 -1.56 -1.34; C 0.64 -1.96 -2.66; H -0.16 -2.43 -3.25; H 1.51 -2.65 -2.65; H 0.96 -1.06 -3.21; C -2.26 1.85 0.23; H -3.07 1.13 0.40; H -1.73 2.00 1.18; H -2.70 2.82 -0.05; N -1.30 1.39 -0.77; C -1.69 1.24 -2.07; C -3.09 0.87 -2.46; H -3.77 1.71 -2.22; H -3.42 -0.01 -1.89; H -3.17 0.66 -3.54; N -0.69 1.48 -2.87; C -0.70 1.25 -4.30; H 0.33 1.34 -4.67; H -1.07 0.24 -4.55; H -1.32 1.99 -4.83; Al 0.53 2.22 -1.42; C 2.28 1.67 -2.14; H 3.12 2.10 -1.56; H 2.40 2.01 -3.18; H 2.41 0.57 -2.13; C 1.28 1.40 0.81; H 1.47 2.47 0.59; H 2.28 0.94 0.88; H 0.86 1.43 1.83; C 0.13 4.13 -1.14; H 1.01 4.78 -1.30; H -0.65 4.48 -1.84; H -0.25 4.34 -0.12"}], "lowest_complexes_found": [{"what": "the products' complex", "enthalpy_over_the_free_reactants_at_298_K_kJ_mol": {"ωB97M-V": -169.8, "PW6B95-D3(BJ)": -161.4, "PBE0-D3(BJ)": -164.8, "r²SCAN-D4": -171.4, "range": "10.0 kJ/mol, 6% of their mean size", "signs": "agree"}, "entropy_at_298_K_J_mol_K": -209.8, "parting": ["Co–N 2.11 Å, order 0.38; summed over that group's 2 donor atoms, 0.69", "Al–C 4.78 Å, order 0.00"], "forming": ["Co–C 2.00 Å, order 1.04", "Al–N 1.96 Å, order 0.52; summed over that group's 2 donor atoms, 0.55"], "other_bonds_between_the_two": ["N–Al 1.91 Å, order 0.75"], "charge_on_the_first_reactants_atoms_e": 0.33, "spin_on_them": 2.87}, {"what": "an intermediate with both the old and the new bonds", "enthalpy_over_the_free_reactants_at_298_K_kJ_mol": {"ωB97M-V": -143.6, "PW6B95-D3(BJ)": -145.0, "PBE0-D3(BJ)": -145.2, "r²SCAN-D4": -150.5, "range": "6.9 kJ/mol, 5% of their mean size", "signs": "agree"}, "entropy_at_298_K_J_mol_K": -202.5, "parting": ["Co–N 2.01 Å, order 0.55", "Al–C 2.05 Å, order 0.74"], "forming": ["Co–C 2.30 Å, order 0.39", "Al–N 1.91 Å, order 0.71"], "other_bonds_between_the_two": ["Co–Al 2.53 Å, order 0.22", "Co–C 2.48 Å, order 0.22"], "charge_on_the_first_reactants_atoms_e": 0.1, "spin_on_them": 2.88}]}], "rates": {"°C": [100, 200, 300, 400], "log10_rate_constant_cm3_per_molecule_and_s": {"ωB97M-V": [-9.5, -9.5, -9.7, -10.2], "PW6B95-D3(BJ)": [-9.5, -9.5, -9.6, -10.2], "PBE0-D3(BJ)": [-9.5, -9.5, -9.6, -10.2], "r²SCAN-D4": [-9.5, -9.5, -9.5, -9.8], "range": [0.0, 0.0, 0.2, 0.4]}, "ωB97M-V_log10_chance_per_collision": [0.0, 0.0, -0.2, -0.8], "ωB97M-V_limited_at_300_°C_by": "the reactants' meeting, so this is only a ceiling, and the need to line up can make the real rate far lower", "ωB97M-V_tunnelling_factor_at_the_highest_saddle": [1.0, 1.0, 1.0, 1.0]}, "doubts": ["Some of these results are doubtful; see the notes after them."], "notes_on_the_results": {"doubts": ["Its highest saddle lies below the free reactants in electronic energy, where transition-state theory overstates the rate. No barrier was sought on the way into the complex before it."]}, "run_times": ["search over shapes, conformers and spins, with the learned potential OrbMol-v2 (31 atoms): 229 s on 16 vCPUs (AMD EPYC).", "ωB97X-D3(BJ) relaxations and vibrations, and single points in four functionals, in PySCF (31 atoms): 16,410 s on 16 vCPUs (AMD EPYC).", "search over shapes, conformers and spins, with the learned potential OrbMol-v2, 3 runs (13 to 24 atoms): 26 to 72 s each on 4 vCPUs (AMD EPYC, Intel Xeon).", "ωB97X-D3(BJ) relaxations and vibrations, and single points in four functionals, in PySCF (13 atoms): 320 s on 4 vCPUs (AMD EPYC).", "ωB97X-D3(BJ) relaxations and vibrations, and single points in four functionals, in PySCF, 2 runs (20 to 24 atoms): 1,838 to 4,638 s each on 8 vCPUs (AMD EPYC, Intel Xeon).", "search for a reaction's path, with the learned potential OrbMol-v2 (44 atoms): 3,670 s on 16 vCPUs (AMD EPYC).", "ωB97X-D3(BJ) saddle search and vibrations, and single points in four functionals, in PySCF, 2 runs (44 atoms): 36,316 to 43,739 s each on 32 vCPUs (Intel Xeon).", "ωB97X-D3(BJ) relaxation of a complex, its vibrations, and single points in four functionals, in PySCF, 3 runs (44 atoms): 23,752 to 31,822 s each on 32 vCPUs (AMD EPYC).", "search for a reaction's path, with the learned potential OrbMol-v2 (44 atoms): 2,314 s on 32 vCPUs (AMD EPYC)."]}